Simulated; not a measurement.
{"material": "amorphous As₃₉Te₆₁", "family": "chalcogenide glasses", "design": {"Ge": 0, "As": 39, "Sb": 0, "Si": 0, "Ga": 0, "chalcogens": {"Te": 100}}, "nominal_atomic_percent": {"As": 39, "Te": 61.0}, "method": "One small cell of this glass, which a learned potential quenched from the melt. r²SCAN-D3 in the DFT code relaxed the atoms without spin, in a cell whose volume the potential had set, and HSE06 was run on the result. A gap lies between a cell's highest filled and lowest empty levels at Γ. The gap without tail states leaves about four orbitals per hundred atoms out of each band. The formation energy is from the elements' crystals, with no correction. The quench is many orders of magnitude faster than any real melt's, and the glass has no hydrogen or pores, so a deposited film may be denser or lighter. This composition may crystallise or unmix when it is really melted. In tests r²SCAN-D3 lowered the potential's resting cells by 20 to 75 meV/atom, so the potential's structures are approximate.", "check_against_measurements": "None of these values has been checked against measurements.", "atoms_in_the_cell": {"As": 32, "Te": 50}, "shows_crystalline_order": false, "formation_energy_ev_per_atom": 0.104, "r2scan_gap_ev": 0.699, "r2scan_gap_without_tail_states_ev": 1.044, "hse06_gap_ev": 1.035, "hse06_gap_without_tail_states_ev": 1.391, "relaxation": {"converged": true, "steps": 29, "energy_change_ev": -3.28, "largest_force_left_ev_per_angstrom": 0.032}, "structure_from_the_learned_potential": {"cubic_cell_side_angstrom": 13.87, "positions_angstrom": {"As": [[8.242, 3.773, 8.905], [6.001, 11.936, 10.482], [3.864, 4.097, 4.709], [12.983, 7.392, 4.312], [4.698, 11.434, 3.838], [9.515, 3.81, 1.591], [5.371, 2.302, 3.877], [12.322, 11.904, 11.924], [10.41, 10.667, 3.563], [8.614, 3.17, 11.31], [12.504, 6.882, 9.58], [10.846, 8.738, 6.78], [11.598, 11.747, 1.654], [3.598, 12.161, 11.069], [3.928, 13.757, 12.971], [9.403, 8.977, 10.589], [4.611, 0.787, 5.697], [10.387, 6.823, 8.265], [11.377, 6.187, 2.899], [8.031, 4.581, 3.495], [3.093, 13.353, 4.226], [0.908, 7.364, 12.232], [10.825, 4.906, 6.689], [6.437, 10.688, 12.568], [2.077, 8.334, 10.208], [2.953, 2.521, 6.432], [6.814, 12.807, 3.795], [0.702, 0.95, 10.512], [5.776, 12.517, 0.287], [11.636, 8.239, 11.492], [9.685, 6.005, 4.72], [9.366, 0.854, 3.411]], "Te": [[2.007, 12.083, 7.614], [7.12, 6.227, 9.29], [5.682, 5.265, 6.243], [0.428, 0.698, 0.644], [5.033, 7.778, 5.264], [8.534, 8.262, 5.548], [13.547, 11.033, 5.304], [11.374, 2.52, 2.955], [3.109, 7.318, 0.003], [12.866, 9.52, 0.975], [13.781, 8.996, 8.668], [0.933, 1.876, 4.848], [1.922, 9.792, 4.251], [10.166, 8.156, 1.635], [4.775, 11.473, 6.993], [9.057, 10.844, 12.458], [13.202, 12.773, 9.593], [8.082, 11.053, 2.325], [5.715, 1.693, 12.273], [3.963, 10.951, 1.339], [10.775, 6.19, 12.947], [13.619, 12.861, 2.903], [11.094, 4.127, 11.063], [13.856, 2.822, 8.757], [11.979, 0.467, 13.03], [7.364, 6.497, 12.074], [10.136, 10.537, 8.61], [3.543, 1.223, 2.289], [5.94, 2.583, 8.408], [7.255, 6.663, 1.777], [10.511, 12.569, 5.498], [1.191, 6.679, 2.708], [7.701, 12.016, 6.134], [3.064, 0.255, 9.329], [8.299, 2.311, 5.351], [8.051, 1.657, 1.191], [5.695, 9.754, 9.025], [2.758, 6.176, 8.836], [9.251, 0.646, 10.8], [2.329, 3.67, 13.509], [4.341, 3.447, 10.588], [0.667, 10.863, 12.916], [0.835, 4.818, 11.469], [13.307, 5.456, 6.062], [4.822, 7.837, 11.74], [4.958, 5.178, 1.454], [0.433, 4.228, 1.664], [12.766, 1.307, 6.684], [9.68, 1.174, 8.147], [2.519, 7.927, 6.46]]}}, "structure_relaxed_by_dft": {"cubic_cell_side_angstrom": 13.87, "positions_angstrom": {"As": [[8.399, 3.55, 9.276], [6.244, 12.098, 10.303], [4.45, 3.981, 4.556], [12.921, 7.517, 4.517], [4.69, 11.507, 3.834], [9.592, 3.805, 1.621], [5.707, 1.934, 3.91], [12.392, 12.133, 11.608], [10.388, 10.681, 3.399], [8.76, 3.194, 11.687], [12.316, 6.875, 9.587], [10.705, 8.952, 6.847], [11.449, 12.12, 1.665], [3.903, 12.584, 10.95], [4.202, 0.148, 12.929], [9.117, 8.88, 10.623], [4.69, 0.692, 5.844], [10.264, 6.962, 8.218], [11.193, 6.418, 3.155], [8.103, 4.393, 3.599], [3.136, 13.397, 4.312], [1.032, 7.201, 12.325], [10.688, 5.06, 6.698], [6.425, 10.825, 12.418], [2.01, 8.275, 10.202], [3.14, 2.668, 6.234], [6.927, 12.779, 3.734], [0.639, 0.944, 10.213], [6.066, 12.736, 0.119], [11.418, 8.267, 11.428], [9.426, 6.162, 4.839], [9.127, 0.669, 3.192]], "Te": [[1.935, 11.559, 8.003], [7.24, 5.902, 9.579], [6.018, 4.861, 6.497], [1.02, 0.468, 13.739], [5.177, 7.51, 6.236], [8.399, 8.735, 5.512], [13.802, 10.796, 4.75], [11.398, 2.177, 2.614], [3.333, 7.753, 13.566], [12.695, 10.024, 0.687], [13.716, 9.02, 8.913], [1.148, 2.177, 4.641], [2.159, 9.575, 3.654], [10.239, 8.314, 1.631], [4.421, 10.714, 6.986], [9.057, 10.765, 12.45], [13.093, 12.896, 9.144], [8.039, 10.959, 2.218], [5.123, 2.594, 12.444], [4.193, 11.247, 1.286], [11.038, 6.25, 13.092], [13.31, 13.068, 3.301], [11.242, 4.052, 11.41], [13.792, 2.963, 8.659], [12.206, 0.715, 12.584], [7.545, 6.503, 12.872], [10.045, 10.607, 8.781], [3.617, 1.209, 2.346], [6.69, 1.629, 8.731], [6.629, 7.248, 1.607], [10.459, 12.695, 5.37], [0.831, 7.108, 2.626], [7.855, 11.911, 6.088], [3.003, 0.218, 8.928], [8.502, 2.326, 5.188], [7.896, 1.855, 1.108], [5.7, 9.736, 9.209], [2.572, 6.003, 8.967], [9.285, 0.576, 11.329], [1.604, 3.568, 0.314], [4.287, 2.926, 9.861], [0.75, 11.557, 12.978], [1.203, 4.638, 11.623], [13.139, 5.223, 5.795], [5.12, 6.416, 11.439], [4.203, 5.965, 1.791], [13.303, 4.455, 1.763], [12.891, 1.615, 6.467], [9.588, 0.653, 8.592], [2.447, 6.9, 6.39]]}}, "run_times": ["a learned potential's quench at 0.5 K/ps in LAMMPS, 4 melts to a run, 4 runs (400 atoms): 4,642 to 4,700 s each on 4 vCPUs (Intel Xeon).", "a learned potential's quench of 6 small cells in LAMMPS (82 atoms): 190 s on 4 vCPUs (Intel Xeon).", "r²SCAN-D3 relaxation, 6 runs (82 atoms): 187 to 365 s each on 16 vCPUs (AMD EPYC).", "r²SCAN-D3 single point, 6 runs (82 atoms): 10 to 35 s each on 16 vCPUs (AMD EPYC, Intel Xeon).", "HSE06 single point, 6 runs (82 atoms): 28 to 92 s each on 16 vCPUs (AMD EPYC, Intel Xeon)."]}